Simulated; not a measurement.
{"formula": "Fr2Th(AsO4)2", "space_group": "I4_1/amd", "property": "orbital make-up of the electronic states", "method": {"name": "r²SCAN, with Löwdin's projections of the states", "program": "our DFT code", "known_error": "In our tests on 61 crystals, our DFT code and VASP agreed within 0.05 eV on a centre and 1 point on a share nine times in ten, but another choice of orbitals often changes a share by 10 to 60% of itself, and typically moves a centre by 0.1 eV, or by 0.3 for an early metal's d and 0.7 for a metal's p."}, "notes": ["Our DFT code projects the states on free atoms' orbitals, made orthogonal by Löwdin's method, and our own script averages over energy, so counts and shares are approximate.", "A shell's centre is the mean energy of the middle 80% of its filled states, over all its element's atoms, and its marks are the means around their 10% and 90% points. Its count includes its share of the bonds, so a formally empty shell has one too.", "What a shell has below the lowest energy that is counted, as in the 2s bands of N, O and F, is left out, so its count can be short.", "Energies are from the valence-band top, and states are counted down to −12 eV, or −17 for As 4s. A shell may have gaps between its marks, so its centre is a mean and needn't be a level. Weight in a distant band can pull a mark far out, and the centre too.", "The shares of the highest filled and the lowest empty state are means over any states that are degenerate with them. Those within 0.3 eV can differ, since a flatter band nearby can outweigh that state.", "In reality the 5f states of Th are much changed by spin–orbit coupling and by correlation, which are left out, so their figures are only a rough guide.", "The d shell of Th is wide enough to take in part of the neighbours' states, so its weight in the filled states can be too high.", "The f shell of Th is empty in the free atom, so its count is mixed in from other states, and its weight in the filled states depends much on the projection.", "These states are calculated without spin–orbit coupling, which would split Th 5f and Th 6d.", "The remaining notes are on the crystal's structure and ground state.", "Nearly all the compounds of Fr from which the hull is built are copies of like elements' compounds, so a missing competing phase is likelier than usual.", "The gap in r²SCAN is typically 20 to 30% too narrow, by our tests."], "caution": "Some of these results are doubtful; see the notes after them.", "structure": {"origin_choice": 2, "cell": {"a": 7.44, "c": 18.494}, "sites": [["Fr", "8c", 0, 0, 0], ["Th", "4b", 0, 0.25, 0.375], ["As", "8e", 0, 0.25, 0.1994], ["O", "16h", 0, 0.0666, 0.6047], ["O", "16h", 0, 0.0755, 0.2579]], "relaxed_in": "r²SCAN", "starting_structure": "a guess, made by putting other elements into another crystal's structure, with its cell estimated from like compounds, by learned potentials and a fit to DFT's volumes"}, "values": {"filled_shells": {"Th 6d": {"electrons_per_atom": 1.3, "centre_eV": -2.85, "lower_mark_eV": -5.9, "upper_mark_eV": -1.1}, "Th 5f": {"electrons_per_atom": 0.6, "centre_eV": -1.74, "lower_mark_eV": -4.6, "upper_mark_eV": -0.4}, "As 4s": {"electrons_per_atom": 0.5, "centre_eV": -7.64, "lower_mark_eV": -9.8, "upper_mark_eV": -6.8}, "As 4p": {"electrons_per_atom": 1.2, "centre_eV": -4.04, "lower_mark_eV": -5.0, "upper_mark_eV": -3.0}, "O 2p": {"electrons_per_atom": 4.9, "centre_eV": -1.77, "lower_mark_eV": -4.9, "upper_mark_eV": -0.4}}, "shares_within_0.3_eV_of_the_valence_band_top_percent": {"O 2p": 95, "Th 5f": 1, "the rest": 4}, "shares_within_0.3_eV_of_the_conduction_band_bottom_percent": {"O 2p": 5, "As 4s": 1, "Th 5f": 1, "the rest": 93}, "shares_of_the_highest_filled_state_percent": {"O 2p": 96, "the rest": 4}, "shares_of_the_lowest_empty_state_percent": {"O 2p": 4, "As 4s": 1, "the rest": 95}}, "ground_state": {"method": "r²SCAN", "program": "our DFT code", "energy_above_hull_meV_per_atom": 0, "magnetic_order": "none"}, "notes_on_the_results": {"notes": ["The rest of the states lies in shells that aren't named, such as most elements' outer s, or in no orbital, as between the atoms. At the conduction-band bottom it is so large that the named shells are a poor description. Most metals' empty p shells aren't projected on, so their neighbours' counts and shares take in part of that weight."]}, "run_times": {"this_property": ["Our DFT code, r²SCAN single point with density of states (26 atoms, 4×4×4 k-mesh, 8×8×8 k-mesh for the density of states): 71 s on 16 vCPUs (Intel Xeon)."]}}